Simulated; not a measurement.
{"material": "Pnma LaLuO₃(100) on F-43m CdS(110)", "family": "junctions of semiconductors and insulators", "design": {"substrate": "CdS F-43m", "film": "LaLuO3", "fit": 1}, "method": "One abrupt interface between two stoichiometric slabs in vacuum, at 0 K, with the film strained to the substrate. Indices are on the axes of each space group's standard setting. Each crystal was relaxed beforehand in r²SCAN+rVV10 in VASP. The learned potential PET-MAD ranked its faces and endings, and with D3 chose the arrangement, and but for magnetic metals and some other magnets set the film's thinning and inner displacements and each slab's far face, which DFT holds as they are. r²SCAN+rVV10 in our DFT code (PAW, 480 eV, dipole correction) relaxed up to 6 Å on each side of the interface, and the same atoms of each slab alone, for up to three pairs of endings. The values are those of the pair with the highest work of separation less the cost of its two cuts, which is the potential's less what the bare slabs gain in DFT. Band edges are those of the unstrained bulk crystals in HSE06, plus any spin–orbit shift from r²SCAN in VASP, lined up by the atoms' potentials in each slab's middle, and followed to the interface along any field there.", "check_against_measurements": {"summary": "The valence offsets were compared with published measurements on 103 pairs, whatever face was measured, and the conduction offsets on 40, many of them derived from measured gaps. They were 0.91 and 0.93 eV off (root mean square). Half of the valence offsets were within 0.38 eV, but 19 missed by over 1 eV, and the worst by 3.9 eV. Sorted afterwards, those with a face that is said to be made neutral by a partly filled plane, or with a warning of a field, did no better than predicting no change, and those with a gap of over 6 eV were about 1.2 eV off. The work and the dipole are unchecked. About a fifth of the library was added after this comparison: most of its magnets, ordered alloys and semimetals, every crystal of over 24 atoms, and those with Pr, Nd or a noble gas.", "properties": {"valence offset": {"bar": "missed, with a mean error in a change of 0.92 eV, against a bar of 0.35 and 1.76 for predicting no change", "least_change_taken_as_resolved": "0.95 eV"}, "conduction offset": {"bar": "missed, with a mean error in a change of 0.70 eV, against a bar of 0.35 and 1.42 for predicting no change", "least_change_taken_as_resolved": "0.95 eV"}}}, "known_limit": "Where our DFT code holds a lanthanide's 4f shell in the core, it uses pslibrary's PAW files with an added f projector. That projector was set by agreement with VASP, so a repeat in VASP isn't wholly independent. Our DFT code often warns that a k-mesh, which is shifted off Γ, lacks the crystal's symmetry. For 107 bulk crystals with that warning, the HSE06 gaps were within 0.1 eV of VASP's. Its effect on the slabs is untested.", "warnings": ["The 4f electrons of Lu are held in the core, as for a trivalent atom, by pslibrary's PAW files with an added f projector that was set by agreement with VASP.", "Nothing tests how far the two crystals would react in time, or whether this interface could be grown. Other faces, endings or oxygen contents can give very different values."], "substrate": {"formula": "CdS", "space_group": "F-43m", "lattice_lengths_A": [5.862, 5.862, 5.862], "face": "(110)", "cells_in_the_ending": 1, "outer_planes_before_relaxing": "CdS, CdS at 2.1 Å", "on_the_relaxed_bare_face": "each element's outermost atom lies at a depth of 0.0 Å for S and 0.7 Å for Cd", "hse06_gap_eV": 2.11, "r2scan_rvv10_gap_without_spin_orbit_coupling_eV": 1.5, "spin_orbit_coupling_included": true, "bare_ionisation_energy_eV": 6.69, "bare_electron_affinity_eV": 4.58}, "film": {"formula": "LaLuO3", "space_group": "Pnma", "lattice_lengths_A": [5.956, 8.295, 5.778], "face": "(100)", "cells_in_the_ending": 1, "outer_planes_before_relaxing": "O₂, LaLu₂O at 1.0 Å, LaO at 1.5 Å, O₂ at 2.3 Å", "on_the_relaxed_bare_face": "each element's outermost atom lies at a depth of 0.0 Å for O, 0.7 Å for La and 0.9 Å for Lu", "note": "The lattice lengths are the unstrained crystal's, and the bare levels the strained film's.", "hse06_gap_eV": 6.56, "r2scan_rvv10_gap_without_spin_orbit_coupling_eV": 5.11, "spin_orbit_coupling_included": true, "bare_ionisation_energy_eV": 6.6, "bare_electron_affinity_eV": 0.05}, "fit": "1 cell of LaLuO₃(100) on 2 of CdS(110), with [001] along [001], in 48.6 Å² and 114 atoms; the film is strained by +1.5% and −0.1% in the plane and −0.5% along its normal", "values": {"valence_offset_eV": -0.86, "conduction_offset_eV": 3.59, "work_of_separation_J_per_m2": 1.17, "shortest_distance_across_A": 2.18, "interface_dipole_eV": -0.95, "alignment": "straddling (type I), with the lower conduction edge in CdS and the higher valence edge in CdS"}, "standard_errors": {}, "definitions": {"valence_offset_eV": "The film's valence edge less the substrate's.", "conduction_offset_eV": "The film's conduction edge less the substrate's.", "work_of_separation_J_per_m2": "The energy to part the interface into two relaxed slabs, with the film still strained.", "shortest_distance_across_A": "The shortest distance between an atom of the substrate and one of the film.", "interface_dipole_eV": "How far joining raises the film's levels against the substrate's, from where a common vacuum level puts them."}, "search": ["the learned potential PET-MAD, with D3's dispersion, relaxed 32 placings, and has a work of separation of 1.20 J/m² for this one", "CdS ends, before relaxing and in one cell of its face, in CdS, CdS at 2.1 Å", "LaLuO₃ ends, before relaxing and in one cell of its face, in O₂, LaLu₂O at 1.0 Å, LaO at 1.5 Å, O₂ at 2.3 Å"], "other_endings": [], "bonding": "shortest distance across 2.18 Å (O–Cd, the film's atom first); contacts within 1.17 times their covalent radii and 0.7 Å of both atoms' shortest: O–Cd 4.1 per nm² at 2.18 Å, La–S 4.1 per nm² at 3.00–3.30 Å", "structure": {"cell_A": [[0.0, 5.862, 0.0], [-8.29, 0.0, 0.0], [0.0, 0.0, 56.0]], "symbols": "Cd S Cd S Cd S Cd S Cd S Cd S Cd S Cd S Cd S Cd S Cd S Cd S Cd S Cd S Cd S Cd S Cd S Cd S Cd S Cd S Cd S Cd S O O La O Lu Lu O La O O O O La O Lu Lu O La O O O O La O Lu Lu O La O O O O La O Lu Lu O La O O O O La O Lu Lu O La O O O O La O Lu Lu O La O O O O La O Lu Lu O La O O", "substrate_atoms": 44, "positions_from_the_learned_potential_A": [[-4.14, 0.44, 7.6], [-2.06, 1.59, 6.95], [-2.07, 2.96, 9.04], [-4.14, 4.42, 9.21], [-4.14, 0.05, 11.28], [-2.07, 1.51, 11.19], [-2.07, 2.93, 13.29], [-4.15, 4.4, 13.29], [-4.15, 0.0, 15.36], [-2.07, 1.47, 15.36], [-2.07, 2.93, 17.43], [-4.15, 4.4, 17.43], [-4.15, 0.0, 19.51], [-2.07, 1.47, 19.51], [-2.07, 2.93, 21.58], [-4.15, 4.4, 21.58], [-4.14, 0.04, 23.59], [-2.08, 1.51, 23.7], [-2.09, 2.94, 25.79], [-4.15, 4.41, 25.66], [-4.25, 0.11, 27.56], [-2.09, 1.56, 27.94], [-8.28, 0.44, 7.6], [-6.21, 1.59, 6.95], [-6.21, 2.96, 9.04], [-8.28, 4.42, 9.21], [-8.29, 0.05, 11.28], [-6.21, 1.51, 11.19], [-6.22, 2.93, 13.29], [0.0, 4.4, 13.29], [0.0, 0.0, 15.36], [-6.22, 1.47, 15.36], [-6.22, 2.93, 17.43], [0.0, 4.4, 17.43], [0.0, 0.0, 19.51], [-6.22, 1.47, 19.51], [-6.22, 2.93, 21.58], [0.0, 4.4, 21.58], [-0.02, 0.04, 23.59], [-6.23, 1.47, 23.66], [-6.24, 2.97, 25.69], [-0.04, 4.41, 25.66], [-8.2, 0.11, 27.55], [-6.23, 1.68, 27.86], [-0.11, 0.9, 49.05], [-3.98, 0.9, 49.04], [-6.19, 0.18, 48.39], [-2.04, 3.63, 48.52], [-4.02, 2.85, 48.17], [-0.07, 2.85, 48.17], [-6.19, 2.45, 48.0], [-2.04, 0.02, 48.07], [-7.72, 4.69, 47.03], [-4.66, 4.69, 47.04], [-0.46, 1.91, 46.35], [-3.64, 1.92, 46.34], [-6.19, 3.13, 45.58], [-2.05, 5.24, 45.57], [-4.11, 0.05, 45.28], [-8.27, 0.05, 45.27], [-6.19, 0.75, 45.03], [-2.05, 2.94, 44.93], [-7.74, 4.16, 44.08], [-4.63, 4.17, 44.08], [-0.48, 1.24, 43.44], [-3.59, 1.23, 43.45], [-6.2, 0.01, 42.56], [-2.06, 3.7, 42.56], [-4.13, 3.01, 42.28], [-8.27, 3.02, 42.28], [-6.2, 2.32, 42.0], [-2.05, 0.16, 42.0], [-7.76, 4.79, 41.11], [-4.66, 4.8, 41.11], [-0.51, 1.87, 40.49], [-3.62, 1.86, 40.49], [-6.2, 3.09, 39.59], [-2.05, 5.25, 39.6], [-4.12, 0.08, 39.32], [-8.27, 0.08, 39.32], [-6.2, 0.77, 39.03], [-2.06, 2.94, 39.04], [-7.74, 4.16, 38.15], [-4.63, 4.17, 38.15], [-0.48, 1.24, 37.52], [-3.59, 1.23, 37.52], [-6.2, 0.01, 36.63], [-2.06, 3.7, 36.64], [-4.13, 3.01, 36.36], [-8.27, 3.02, 36.35], [-6.2, 2.32, 36.08], [-2.05, 0.16, 36.08], [-7.76, 4.79, 35.19], [-4.66, 4.8, 35.19], [-0.51, 1.84, 34.6], [-3.59, 1.83, 34.61], [-6.2, 3.05, 33.52], [-2.06, 5.3, 33.61], [-4.13, 0.09, 33.43], [-8.27, 0.09, 33.43], [-6.2, 0.7, 33.15], [-2.06, 2.93, 33.12], [-7.89, 4.15, 32.27], [-4.5, 4.14, 32.28], [-0.47, 1.3, 31.62], [-3.63, 1.3, 31.63], [-6.21, 0.14, 30.72], [-2.05, 3.56, 30.79], [-4.19, 3.11, 30.45], [-8.21, 3.11, 30.45], [-6.2, 2.47, 30.83], [-2.06, 5.85, 30.46], [-8.08, 5.05, 29.54], [-4.33, 5.05, 29.55]], "relaxed_positions_A": [[-4.14, 0.44, 7.6], [-2.06, 1.59, 6.95], [-2.07, 2.96, 9.04], [-4.14, 4.42, 9.21], [-4.14, 0.05, 11.28], [-2.07, 1.51, 11.19], [-2.07, 2.93, 13.29], [-4.15, 4.4, 13.29], [-4.15, 0.0, 15.36], [-2.07, 1.47, 15.36], [-2.07, 2.93, 17.43], [-4.15, 4.4, 17.43], [-4.15, 0.0, 19.51], [-2.07, 1.47, 19.51], [-2.07, 2.93, 21.58], [-4.15, 4.4, 21.58], [-4.13, 0.03, 23.62], [-2.08, 1.5, 23.69], [-2.08, 2.91, 25.82], [-4.13, 4.4, 25.67], [-4.23, 0.1, 27.6], [-2.08, 1.56, 27.97], [-8.28, 0.44, 7.6], [-6.21, 1.59, 6.95], [-6.21, 2.96, 9.04], [-8.28, 4.42, 9.21], [-8.29, 0.05, 11.28], [-6.21, 1.51, 11.19], [-6.22, 2.93, 13.29], [0.0, 4.4, 13.29], [0.0, 0.0, 15.36], [-6.22, 1.47, 15.36], [-6.22, 2.93, 17.43], [0.0, 4.4, 17.43], [0.0, 0.0, 19.51], [-6.22, 1.47, 19.51], [-6.22, 2.93, 21.58], [0.0, 4.4, 21.58], [-0.02, 0.03, 23.62], [-6.22, 1.46, 23.64], [-6.22, 2.95, 25.7], [-0.03, 4.39, 25.67], [-8.21, 0.1, 27.6], [-6.22, 1.66, 27.84], [-0.11, 0.89, 49.08], [-3.98, 0.89, 49.07], [-6.19, 0.17, 48.42], [-2.04, 3.63, 48.55], [-4.02, 2.84, 48.19], [-0.07, 2.84, 48.19], [-6.19, 2.44, 48.02], [-2.04, 0.02, 48.1], [-7.72, 4.68, 47.06], [-4.66, 4.69, 47.06], [-0.46, 1.91, 46.37], [-3.64, 1.92, 46.36], [-6.19, 3.13, 45.6], [-2.04, 5.24, 45.6], [-4.11, 0.05, 45.3], [-8.27, 0.05, 45.3], [-6.19, 0.74, 45.06], [-2.05, 2.94, 44.95], [-7.74, 4.15, 44.1], [-4.63, 4.16, 44.1], [-0.48, 1.23, 43.47], [-3.59, 1.22, 43.47], [-6.2, 0.0, 42.58], [-2.05, 3.7, 42.59], [-4.12, 3.01, 42.31], [-8.27, 3.01, 42.3], [-6.2, 2.32, 42.02], [-2.05, 0.15, 42.03], [-7.76, 4.79, 41.14], [-4.66, 4.79, 41.14], [-0.51, 1.86, 40.51], [-3.62, 1.85, 40.51], [-6.2, 3.09, 39.62], [-2.05, 5.25, 39.62], [-4.12, 0.08, 39.34], [-8.27, 0.08, 39.34], [-6.2, 0.77, 39.06], [-2.05, 2.93, 39.07], [-7.74, 4.15, 38.18], [-4.63, 4.16, 38.18], [-0.48, 1.23, 37.54], [-3.59, 1.22, 37.54], [-6.2, 0.0, 36.66], [-2.05, 3.7, 36.66], [-4.12, 3.01, 36.38], [-8.27, 3.01, 36.38], [-6.2, 2.32, 36.1], [-2.05, 0.15, 36.1], [-7.76, 4.79, 35.21], [-4.66, 4.79, 35.21], [-0.5, 1.84, 34.61], [-3.61, 1.84, 34.62], [-6.2, 3.05, 33.58], [-2.06, 5.31, 33.59], [-4.14, 0.09, 33.46], [-8.26, 0.09, 33.46], [-6.2, 0.69, 33.19], [-2.06, 2.93, 33.16], [-7.88, 4.17, 32.28], [-4.52, 4.17, 32.29], [-0.45, 1.29, 31.65], [-3.66, 1.29, 31.65], [-6.21, 0.13, 30.77], [-2.05, 3.54, 30.81], [-4.19, 3.1, 30.5], [-8.21, 3.1, 30.5], [-6.2, 2.46, 30.81], [-2.06, 5.84, 30.52], [-8.08, 5.03, 29.57], [-4.33, 5.03, 29.57]], "largest_force_eV_per_A": 0.02}, "run_times": ["structure search with the learned potential PET-MAD and D3 (114 atoms): 185 s on 16 vCPUs (AMD EPYC).", "r²SCAN+rVV10 potentials and edges of a bulk crystal in our DFT code (2 atoms): 13 s on 16 vCPUs (Intel Xeon).", "HSE06 band edges of a bulk crystal in our DFT code (2 atoms): 7 s on 16 vCPUs (Intel Xeon).", "r²SCAN+rVV10 potentials and edges of a bulk crystal in our DFT code (20 atoms): 13 s on 16 vCPUs (AMD EPYC).", "HSE06 band edges of a bulk crystal in our DFT code (20 atoms): 108 s on 60 vCPUs (AMD EPYC).", "r²SCAN+rVV10 relaxation of a slab in our DFT code, 2 runs (70 to 114 atoms): 200 to 1,385 s each on 16 vCPUs (AMD EPYC).", "r²SCAN+rVV10 single point of a slab in our DFT code, 2 runs (70 to 114 atoms): 176 to 835 s each on 16 vCPUs (AMD EPYC, Intel Xeon).", "r²SCAN+rVV10 relaxation of a slab in our DFT code (44 atoms): 21 s on 16 vCPUs (AMD EPYC).", "r²SCAN+rVV10 single point of a slab in our DFT code (44 atoms): 29 s on 16 vCPUs (AMD EPYC)."]}